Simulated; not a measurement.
{"formula": "BaY4Si3O13", "space_group": "P6_3", "property": "effective masses", "method": {"name": "r²SCAN without spin–orbit coupling or phonons, as the bare bands' conductivity masses, averaged over each edge's carriers at 300 K", "program": "The DFT code and BoltzTraP2 26.3.1", "known_error": "We have no test on bands as narrow as its holes', whose masses depend strongly on the functional, and whose real carriers often hop as small polarons, while in our tests the electrons' masses of 12 semiconductors were 8% off HSE06's."}, "notes": ["A carrier's mass is the harmonic mean over directions.", "The distance to the next band is the least at one k-point, among the states within 0.1 eV of the edge.", "Values are capped at 50 mₑ. A heavier mass is only rough, and the interpolation's noise can make it far too light.", "The remaining notes are on the crystal's structure and ground state.", "The gap in r²SCAN is typically 20 to 30% too narrow, by our tests."], "values": {"electron_mass_mₑ": 1.9, "electron_masses_by_direction_mₑ": {"in the ab plane": 4.7, "along c": 0.88}, "electron_density_of_states_mass_mₑ": 2.5, "effective_density_of_conduction_states_at_300_K_per_cm3": 9.8e+19, "conduction_bottom_at": "Γ", "distance_to_the_next_conduction_band_eV": 0.2, "hole_mass_mₑ": 6.4, "hole_masses_by_direction_mₑ": {"in the ab plane": "over 50", "along c": 2.1}, "hole_density_of_states_mass_mₑ": 10, "effective_density_of_valence_states_at_300_K_per_cm3": 7.9e+20, "valence_top_at": "K", "distance_to_the_next_valence_band_eV": 0.19}, "structure": {"cell": {"a": 9.41, "c": 7.017}, "sites": [["Ba", "2b", "1/3", "2/3", -0.0034], ["Y", "2b", "1/3", "2/3", 0.4982], ["Y", "6c", 0.005, 0.7709, 0.2453], ["Si", "6c", 0.0213, 0.6349, 0.7493], ["O", "2a", 0, 0, 0.2672], ["O", "6c", 0.1009, 0.7571, 0.9317], ["O", "6c", 0.0699, 0.7604, 0.5691], ["O", "6c", 0.1068, 0.5229, 0.7112], ["O", "6c", 0.1756, 0.4708, 0.2818]], "relaxed_in": "r²SCAN", "starting_structure": "a guess, made by putting other elements into a known structure and scaling its cell"}, "ground_state": {"method": "r²SCAN", "program": "dft", "energy_above_hull_meV_per_atom": 23, "magnetic_order": "none"}, "notes_on_the_results": {"notes": ["The valence band comes within 0.02 eV of its top at Γ too.", "Holes, whose edge lies at K: 1300 mₑ in the ab plane and 2.13 along c, with a harmonic mean of 6.36. Their band comes within 0.02 eV of that edge at Γ, where the gap counts as direct. Their density-of-states mass, with all bands and valleys, is 9.97 mₑ. At the edge's own wavevector, the next band lies 0.40 eV lower. Among the states within 0.1 eV of the edge, that vertical distance falls to about 0.19 eV."]}, "run_times": {"this_property": ["r²SCAN single point with band energies, 5 runs (42 atoms, 36 k-points): from 21 s (bands at 20 k-points) to 3.9 min (bands at 320 k-points) on 16 vCPUs (AMD EPYC), summing to 9.8 min.", "r²SCAN single point with band energies (42 atoms, 36 k-points, bands at 1 k-point): 33 s on 4 vCPUs (AMD EPYC).", "BoltzTraP2, band interpolation and Boltzmann transport (42 atoms, 8 bands, 219 irreducible k-points): 3 s on 4 vCPUs (Intel Xeon).", "Together these used 2.6 vCPU-hours."]}}